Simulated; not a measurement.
{"formula": "FrMgAuS2", "space_group": "Cmme", "property": "effective masses", "method": {"name": "r²SCAN+rVV10 without spin–orbit coupling or phonons, as the bare bands' conductivity masses, averaged over each edge's carriers at 300 K", "program": "The DFT code and BoltzTraP2 26.3.1", "known_error": "In our tests against HSE06 with spin–orbit coupling, r²SCAN's mean masses were 8% off for the electrons of 12 semiconductors and 13% off for the holes of nine, which were mostly too light."}, "notes": ["A carrier's mass is the harmonic mean over directions.", "The distance to the next band is the least at one k-point, among the states within 0.1 eV of the edge.", "Spin–orbit coupling on its heavy atoms can change the masses markedly.", "Coordinates of k are in the reciprocal axes of the conventional cell.", "The remaining notes are on the crystal's structure and ground state.", "Nearly all the compounds of Fr from which the hull is built are copies of like elements' compounds, so a missing competing phase is likelier than usual.", "The gap in r²SCAN+rVV10 is typically 20 to 30% too narrow, by our tests.", "With spin–orbit coupling a gap in r²SCAN+rVV10 is usually too narrow, so it needn't be nearer the real one than the gap without."], "structure": {"cell": {"a": 6.351, "b": 14.145, "c": 6.057}, "sites": [["Fr", "4g", 0, 0.25, 0.2786], ["Mg", "4a", 0.25, 0, 0], ["Au", "4d", 0, 0, 0.5], ["S", "8m", 0, 0.1032, 0.7999]], "relaxed_in": "r²SCAN+rVV10", "starting_structure": "a guess, made by putting other elements into a structure that a learned potential had relaxed, and scaling its cell"}, "values": {"electron_mass_mₑ": 0.45, "electron_masses_by_direction_mₑ": {"along b": 0.37, "along c": 0.49, "along a": 0.53}, "electron_density_of_states_mass_mₑ": 0.45, "effective_density_of_conduction_states_at_300_K_per_cm3": 7.5e+18, "conduction_bottom_at": "zone-boundary point k = (0, 1, 0)", "distance_to_the_next_conduction_band_eV": 0.52, "hole_mass_mₑ": 0.58, "hole_masses_by_direction_mₑ": {"along a": 0.23, "along c": 1.5, "along b": 21}, "hole_density_of_states_mass_mₑ": 1.6, "effective_density_of_valence_states_at_300_K_per_cm3": 4.9e+19, "valence_top_at": "zone-boundary point k = (0, 1, 0)", "distance_to_the_next_valence_band_eV": 0.48}, "ground_state": {"method": "r²SCAN+rVV10", "program": "dft", "energy_above_hull_meV_per_atom": 0, "magnetic_order": "none"}, "run_times": {"this_property": ["r²SCAN+rVV10 single point with band energies (10 atoms, 36 k-points, bands at 42 k-points): 39 s on 4 vCPUs (Intel Xeon).", "r²SCAN+rVV10 single point with band energies, 5 runs (10 atoms, 36 k-points): from 11 s (bands at 132 k-points) to 37 s (bands at 320 k-points) on 16 vCPUs, summing to 2.1 min.", "BoltzTraP2, band interpolation and Boltzmann transport (10 atoms, 4 bands, 652 irreducible k-points): 22 s on 4 vCPUs (AMD EPYC).", "Together these used 38 vCPU-minutes."]}}